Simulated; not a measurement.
{"material": "amorphous Al₄₈Si₄₂Sr₁₀ oxynitride with 12% N", "family": "silicate, aluminate and oxynitride glasses", "design": {"Al": 48, "Mg": 0, "Sr": 10, "La": 0, "Y": 0, "Sc": 0, "Ta": 0, "Ti": 0, "nitrogen": 12}, "nominal_atomic_percent": {"Al": 18.71, "Si": 16.37, "Sr": 3.9, "O": 53.71, "N": 7.32}, "method": "One small cell of this glass, which a learned potential quenched from the melt. r²SCAN in the DFT code relaxed the atoms without spin, in a cell whose volume the potential had set, and HSE06 was run on the result. A gap lies between a cell's highest filled and lowest empty levels at Γ, so tail and defect states count. The formation energy is from the elements' crystals and O₂ and N₂ molecules, with no correction. The quench is many orders of magnitude faster than any real melt's, and the glass has no hydrogen or pores, so a deposited film may be denser or lighter. This composition may crystallise, unmix or lose nitrogen when it is really melted.", "check_against_measurements": "None of these values has been checked against measurements.", "atoms_in_the_cell": {"Al": 14, "N": 6, "O": 43, "Si": 14, "Sr": 3}, "shows_crystalline_order": false, "formation_energy_ev_per_atom": -2.81, "r2scan_gap_ev": 3.918, "hse06_gap_ev": 4.834, "relaxation": {"converged": true, "steps": 7, "energy_change_ev": -0.072, "largest_force_left_ev_per_angstrom": 0.039}, "structure_from_the_learned_potential": {"cubic_cell_side_angstrom": 10.179, "positions_angstrom": {"Al": [[0.694, 9.458, 6.545], [7.638, 6.036, 0.692], [0.469, 2.018, 2.168], [9.929, 9.98, 4.074], [0.711, 2.7, 8.843], [1.99, 3.637, 0.908], [10.065, 5.233, 2.849], [2.118, 5.816, 8.843], [7.758, 7.588, 2.856], [5.754, 1.055, 5.891], [4.677, 4.6, 1.821], [1.544, 2.01, 5.894], [6.719, 4.077, 6.26], [8.417, 0.884, 8.014]], "N": [[8.402, 5.271, 9.323], [1.356, 7.838, 2.378], [2.673, 6.912, 0.036], [5.913, 5.775, 1.194], [8.788, 1.325, 4.049], [7.79, 0.21, 9.655]], "O": [[8.452, 7.886, 8.67], [1.817, 2.067, 7.649], [7.708, 7.895, 0.907], [9.739, 3.458, 3.012], [6.002, 7.698, 3.122], [6.771, 3.513, 7.914], [0.609, 6.47, 8.322], [4.464, 0.066, 6.558], [3.733, 3.78, 0.638], [1.023, 0.43, 5.224], [5.974, 5.651, 6.492], [0.563, 0.217, 2.449], [8.328, 9.278, 3.23], [3.72, 6.214, 2.378], [4.103, 8.814, 8.741], [3.508, 5.485, 7.771], [1.648, 4.168, 9.325], [4.609, 8.429, 1.1], [5.373, 2.89, 5.769], [1.344, 5.178, 1.766], [8.021, 7.061, 4.523], [2.397, 9.638, 0.562], [9.988, 8.438, 5.324], [2.169, 8.793, 7.024], [5.252, 1.376, 10.152], [3.837, 5.054, 5.227], [0.556, 2.385, 0.419], [8.863, 6.346, 6.703], [0.214, 5.87, 4.434], [10.013, 9.033, 0.326], [6.872, 1.018, 1.955], [7.443, 2.862, 0.178], [4.395, 7.608, 6.384], [7.151, 0.704, 6.834], [9.137, 2.636, 8.38], [9.797, 10.158, 7.637], [8.667, 6.039, 2.158], [2.116, 2.536, 2.322], [7.91, 3.807, 5.049], [0.187, 3.019, 5.548], [4.749, 3.547, 3.243], [2.993, 2.479, 5.039], [6.1, 0.453, 4.281]], "Si": [[6.81, 1.318, 0.327], [9.433, 6.847, 5.233], [3.732, 8.938, 7.152], [7.459, 0.527, 3.386], [7.948, 3.65, 9.02], [4.374, 5.957, 6.486], [2.212, 6.624, 1.669], [3.41, 8.44, 10.155], [9.143, 2.914, 4.533], [1.03, 9.141, 1.416], [9.2, 6.432, 8.314], [8.478, 8.883, 10.01], [5.139, 7.105, 1.922], [4.151, 3.524, 4.745]], "Sr": [[6.906, 8.168, 6.378], [4.1, 1.121, 2.127], [4.173, 2.887, 8.565]]}}, "structure_relaxed_by_dft": {"cubic_cell_side_angstrom": 10.179, "positions_angstrom": {"Al": [[0.703, 9.453, 6.541], [7.636, 6.039, 0.695], [0.427, 2.015, 2.163], [9.959, 9.966, 4.054], [0.72, 2.706, 8.85], [1.974, 3.632, 0.94], [10.054, 5.253, 2.851], [2.118, 5.818, 8.853], [7.742, 7.598, 2.868], [5.782, 1.052, 5.884], [4.67, 4.612, 1.846], [1.545, 2.009, 5.893], [6.718, 4.069, 6.266], [8.447, 0.893, 8.002]], "N": [[8.434, 5.268, 9.35], [1.346, 7.854, 2.384], [2.645, 6.919, 0.04], [5.907, 5.769, 1.18], [8.831, 1.33, 4.021], [7.801, 0.212, 9.631]], "O": [[8.461, 7.877, 8.658], [1.822, 2.075, 7.643], [7.676, 7.9, 0.887], [9.707, 3.484, 2.995], [5.991, 7.726, 3.092], [6.787, 3.535, 7.93], [0.611, 6.476, 8.325], [4.515, 0.016, 6.534], [3.727, 3.739, 0.7], [1.045, 0.415, 5.217], [5.95, 5.633, 6.503], [0.559, 0.217, 2.412], [8.347, 9.277, 3.216], [3.724, 6.222, 2.377], [4.116, 8.783, 8.717], [3.505, 5.513, 7.781], [1.684, 4.161, 9.345], [4.595, 8.427, 1.073], [5.368, 2.882, 5.797], [1.346, 5.187, 1.783], [7.981, 7.08, 4.547], [2.387, 9.637, 0.522], [9.976, 8.428, 5.348], [2.173, 8.776, 7.034], [5.265, 1.378, 10.146], [3.805, 5.029, 5.248], [0.531, 2.417, 0.426], [8.852, 6.323, 6.713], [0.174, 5.855, 4.452], [10.006, 9.0, 0.315], [6.9, 1.005, 1.933], [7.451, 2.855, 0.171], [4.389, 7.592, 6.353], [7.178, 0.743, 6.83], [9.147, 2.648, 8.364], [9.832, 0.001, 7.637], [8.649, 6.067, 2.176], [2.068, 2.533, 2.354], [7.899, 3.783, 5.058], [0.19, 3.016, 5.538], [4.751, 3.548, 3.267], [3.008, 2.441, 5.035], [6.133, 0.492, 4.264]], "Si": [[6.823, 1.304, 0.318], [9.404, 6.848, 5.241], [3.735, 8.917, 7.133], [7.49, 0.534, 3.367], [7.97, 3.653, 9.029], [4.356, 5.947, 6.485], [2.2, 6.635, 1.677], [3.401, 8.433, 10.128], [9.149, 2.926, 4.518], [1.029, 9.139, 1.391], [9.21, 6.426, 8.316], [8.472, 8.881, 9.999], [5.141, 7.115, 1.894], [4.144, 3.509, 4.764]], "Sr": [[6.886, 8.15, 6.443], [4.088, 1.163, 2.133], [4.176, 2.927, 8.609]]}}, "run_times": ["a learned potential's quench at 7 K/ps in LAMMPS, 4 melts to a run, 4 runs (400 to 401 atoms): 3,538 to 3,648 s each on 4 vCPUs (AMD EPYC).", "a learned potential's quench of 6 small cells in LAMMPS (82 atoms): 167 s on 4 vCPUs (Intel Xeon).", "r²SCAN relaxation, 6 runs (77 to 82 atoms): 30 to 88 s each on 16 vCPUs (AMD EPYC, Intel Xeon).", "r²SCAN single point, 6 runs (77 to 82 atoms): 5 to 8 s each on 16 vCPUs (AMD EPYC).", "HSE06 single point, 6 runs (77 to 82 atoms): 14 to 32 s each on 16 vCPUs (AMD EPYC, Intel Xeon)."]}